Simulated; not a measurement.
{"material": "Pm-3m Ni₃Si(111) on P4/nmm SrHBr(001)", "family": "metals on semiconductors and insulators", "design": {"substrate": "SrHBr", "film": "Ni3Si", "fit": 1}, "method": "One abrupt interface between two stoichiometric slabs in vacuum, at 0 K, with the film strained to the substrate. Indices are on the axes of each space group's standard setting. Each crystal was relaxed beforehand in r²SCAN+rVV10 in VASP. The learned potential PET-MAD ranked its faces and endings, and with D3 chose the arrangement, and but for magnetic metals and some other magnets set the film's thinning and inner displacements and each slab's far face, which DFT holds as they are. r²SCAN+rVV10 in our DFT code (PAW, 480 eV, dipole correction) relaxed up to 6 Å on each side of the interface, and the same atoms of each slab alone, for up to three pairs of endings. The values are those of the pair with the highest work of separation less the cost of its two cuts, which is the potential's less what the bare slabs gain in DFT. Band edges are those of the unstrained bulk crystals in HSE06, plus any spin–orbit shift from r²SCAN in VASP, lined up by the atoms' potentials in each slab's middle, and followed to the interface along any field there.", "check_against_measurements": {"summary": "The barriers were compared with published measurements on 249 pairs, whatever face was measured and with a pair's two barriers related by its measured gap, and were 0.45 eV off for electrons and 0.53 for holes (root mean square), with the largest misses on wide gaps. Their differences between two substrates under one metal beat predicting none, though for electrons only narrowly without the gaps of over 5 eV, but those between two metals on one substrate didn't: they were 0.44 eV off against 0.38, though 70% of those measured at 0.2 eV or more had the right sign. The works were compared with those of 62 pairs, mostly from liquid drops on ceramics or glass and then raised by 28% (the median by which the solid metals' calculated surface energies exceed their liquids' measured surface tensions), and were 0.76 J/m² too high on average, most of all on nitrides, SiC and diamond, and their differences were worse than predicting none (1.04 against 0.54 J/m²). The dipole is unchecked. Where two metals' barriers were calculated to differ by 0.65 eV or more, the measured difference was typically a third of that, so a ranking of metals is the calculation's, and may not hold in real contacts. The 25 electron barriers that were calculated at 0.6 eV or less, with 1.5 eV or more for holes, were 0.5 eV too low on average. About a fifth of the library was added after this comparison: most of its magnets, ordered alloys and semimetals, every crystal of over 24 atoms, and those with Pr, Nd or a noble gas. Eleven electron barriers with those metals, seven of them Cr's, were then 0.77 eV off, or 0.43 without Cr on BN, which was 2.2 eV too low. Three more were stopped unfinished.", "properties": {"electron barrier": {"bar": "missed, with an error in a change of substrate of 0.63 eV, against a bar of 0.40 and 1.31 for predicting no change", "least_change_taken_as_resolved": "0.65 eV"}, "hole barrier": {"bar": "missed, with an error in a change of substrate of 0.80 eV, against a bar of 0.40 and 1.71 for predicting no change", "least_change_taken_as_resolved": "0.8 eV"}}, "failed": {"a barrier's change between two metals on one substrate": "an error of 0.44 eV, against a bar of 0.40 and 0.38 for predicting no change", "work of separation": "an error in a change of 1.04 J/m², against a bar of 0.45 and 0.54 for predicting no change"}}, "known_limit": "Against measurements of liquid metals on crystals with a gap, this method's works of separation did worse than predicting no change. They are those of ideal, clean faces, and can be many times the measured ones, above all on diamond, SiC and nitrides.", "warnings": ["Nothing tests whether the two crystals would react, or whether this interface could be grown. Other faces, endings or oxygen contents can give very different values."], "substrate": {"formula": "SrHBr", "space_group": "P4/nmm", "lattice_lengths_A": [4.213, 4.213, 7.243], "face": "(001)", "cells_in_the_ending": 1, "outer_planes_before_relaxing": "Br, Sr at 1.2 Å, H₂ at 2.5 Å", "hse06_gap_eV": 4.78, "r2scan_rvv10_gap_without_spin_orbit_coupling_eV": 4.16, "spin_orbit_coupling_included": true, "bare_ionisation_energy_eV": 6.96, "bare_electron_affinity_eV": 2.18}, "film": {"formula": "Ni3Si", "space_group": "Pm-3m", "lattice_lengths_A": [3.458, 3.458, 3.458], "face": "(111)", "cells_in_the_ending": 1, "outer_planes_before_relaxing": "Ni₃Si, Ni₃Si at 2.0 Å", "note": "The lattice lengths are the unstrained crystal's, and the bare levels the strained film's.", "bare_work_function_eV": 5.11}, "fit": "5 cells of Ni₃Si(111) on 6 of SrHBr(001), with [1-21] along [100], in 106.5 Å² and 228 atoms; the film is strained by +3.4% and −0.5% in the plane and −0.7% along its normal", "values": {"electron_barrier_eV": 1.6, "hole_barrier_eV": 3.17, "work_of_separation_J_per_m2": 0.53, "shortest_distance_across_A": 2.45, "interface_dipole_eV": 1.32}, "standard_errors": {}, "definitions": {"electron_barrier_eV": "The substrate's conduction edge less the Fermi level.", "hole_barrier_eV": "The Fermi level less the substrate's valence edge.", "work_of_separation_J_per_m2": "The energy to part the interface into two relaxed slabs, with the film still strained.", "shortest_distance_across_A": "The shortest distance between an atom of the substrate and one of the film.", "interface_dipole_eV": "How far joining raises the film's levels against the substrate's, from where a common vacuum level puts them."}, "search": ["the learned potential PET-MAD, with D3's dispersion, relaxed 32 placings, and has a work of separation of 0.58 J/m² for this one", "SrHBr ends, before relaxing and in one cell of its face, in Br, Sr at 1.2 Å, H₂ at 2.5 Å", "Ni₃Si ends, before relaxing and in one cell of its face, in Ni₃Si, Ni₃Si at 2.0 Å"], "other_endings": [], "bonding": "shortest distance across 2.45 Å (Ni–Br, the film's atom first); contacts within 1.17 times their covalent radii and 0.7 Å of both atoms' shortest: Ni–Br 5.6 per nm² at 2.45–2.64 Å, Ni–Sr 2.8 per nm² at 3.49–3.72 Å", "structure": {"cell_A": [[-8.426, 0.0, 0.0], [-4.213, -12.64, 0.0], [0.0, 0.0, 44.8]], "symbols": "Br Sr H H Sr Br Br Sr H H Sr Br Br Sr H H Sr Br Br Sr H H Sr Br Br Sr H H Sr Br Br Sr H H Sr Br Br Sr H H Sr Br Br Sr H H Sr Br Br Sr H H Sr Br Br Sr H H Sr Br Br Sr H H Sr Br Br Sr H H Sr Br Br Sr H H Sr Br Br Sr H H Sr Br Br Sr H H Sr Br Br Sr H H Sr Br Br Sr H H Sr Br Br Sr H H Sr Br Ni Ni Ni Si Ni Ni Ni Si Ni Ni Ni Si Ni Ni Ni Si Ni Ni Ni Si Ni Ni Ni Si Ni Ni Ni Si Ni Ni Ni Si Ni Ni Ni Si Ni Ni Ni Si Ni Ni Ni Si Ni Ni Ni Si Ni Ni Ni Si Ni Ni Ni Si Ni Ni Ni Si Ni Ni Ni Si Ni Ni Ni Si Ni Ni Ni Si Ni Ni Ni Si Ni Ni Ni Si Ni Ni Ni Si Ni Ni Ni Si Ni Ni Ni Si Ni Ni Ni Si Ni Ni Ni Si Ni Ni Ni Si Ni Ni Ni Si Ni Ni Ni Si Ni Ni Ni Si Ni Ni Ni Si", "substrate_atoms": 108, "positions_from_the_learned_potential_A": [[-6.32, -8.42, 6.51], [-8.43, -6.32, 7.79], [-8.42, -8.42, 9.12], [-6.32, -6.32, 9.12], [-6.33, -8.42, 10.47], [-8.43, -6.32, 11.65], [-6.32, -8.43, 13.84], [-8.43, -6.32, 15.01], [-8.43, -8.43, 16.37], [-6.32, -6.32, 16.37], [-6.32, -8.43, 17.73], [-8.43, -6.32, 18.89], [-6.32, -8.43, 21.09], [-8.43, -6.32, 22.29], [-8.41, -8.45, 23.62], [-6.32, -6.34, 23.6], [-6.32, -8.46, 25.07], [-8.43, -6.33, 25.92], [-6.32, -4.21, 6.51], [-8.43, -2.1, 7.79], [-8.42, -4.21, 9.12], [-6.32, -2.11, 9.12], [-6.33, -4.21, 10.47], [-8.43, -2.11, 11.65], [-6.32, -4.21, 13.84], [-8.43, -2.11, 15.01], [-8.43, -4.21, 16.37], [-6.32, -2.11, 16.37], [-6.32, -4.21, 17.73], [-8.43, -2.11, 18.89], [-6.32, -4.21, 21.09], [-8.45, -2.11, 22.25], [-8.45, -4.2, 23.61], [-6.31, -2.13, 23.53], [-6.33, -4.21, 24.93], [-8.32, -2.04, 25.94], [-10.53, -8.42, 6.51], [-4.21, -6.32, 7.79], [-4.21, -8.42, 9.12], [-2.11, -6.32, 9.12], [-10.54, -8.42, 10.47], [-4.21, -6.32, 11.65], [-10.53, -8.43, 13.84], [-4.21, -6.32, 15.01], [-4.21, -8.43, 16.37], [-2.11, -6.32, 16.37], [-10.53, -8.43, 17.73], [-4.21, -6.32, 18.89], [-10.53, -8.43, 21.09], [-4.21, -6.31, 22.28], [-4.23, -8.43, 23.62], [-2.11, -6.3, 23.6], [-10.54, -8.43, 24.94], [-4.22, -6.3, 25.92], [-2.11, -4.21, 6.51], [-4.21, -2.1, 7.79], [-4.21, -4.21, 9.12], [-2.11, -2.11, 9.12], [-2.11, -4.21, 10.47], [-4.21, -2.11, 11.65], [-2.11, -4.21, 13.84], [-4.21, -2.11, 15.01], [-4.21, -4.21, 16.37], [-2.11, -2.11, 16.37], [-2.11, -4.21, 17.73], [-4.21, -2.11, 18.89], [-2.11, -4.21, 21.09], [-4.19, -2.11, 22.24], [-4.2, -4.18, 23.62], [-2.12, -2.1, 23.65], [-2.1, -4.18, 25.07], [-4.33, -2.03, 25.98], [-6.32, -12.64, 6.51], [-8.43, -10.53, 7.79], [-8.42, -12.64, 9.12], [-6.32, -10.53, 9.12], [-6.33, -12.64, 10.47], [-8.43, -10.53, 11.65], [-2.11, 0.0, 13.84], [-8.43, -10.53, 15.01], [-4.21, 0.0, 16.37], [-6.32, -10.53, 16.37], [-2.11, 0.0, 17.73], [-8.43, -10.53, 18.89], [-2.11, 0.0, 21.09], [-8.4, -10.53, 22.25], [-4.18, -0.0, 23.56], [-6.33, -10.53, 23.65], [-2.1, -0.0, 25.05], [-8.54, -10.61, 25.97], [-10.53, -12.64, 6.51], [-4.21, -10.53, 7.79], [-12.64, -12.64, 9.12], [-10.54, -10.53, 9.12], [-10.54, -12.64, 10.47], [-4.21, -10.53, 11.65], [-6.32, 0.0, 13.84], [-4.21, -10.53, 15.01], [0.0, 0.0, 16.37], [-10.53, -10.53, 16.37], [-6.32, 0.0, 17.73], [-4.21, -10.53, 18.89], [-6.32, 0.0, 21.09], [-4.24, -10.52, 22.26], [-0.04, -0.0, 23.55], [-10.53, -10.51, 23.53], [-10.54, -12.64, 24.78], [-4.11, -10.59, 25.94], [-9.77, -8.83, 38.29], [-7.68, -10.07, 38.29], [-9.77, -11.31, 38.29], [-7.68, -12.59, 38.28], [-2.79, -1.22, 36.33], [-9.11, -12.59, 36.33], [-7.0, -11.33, 36.33], [-9.1, -10.07, 36.37], [-8.42, -11.33, 34.38], [-6.32, -12.6, 34.38], [-8.43, -8.81, 34.38], [-6.32, -10.07, 34.37], [-9.83, -8.8, 32.4], [-7.74, -10.07, 32.42], [-9.83, -11.34, 32.38], [-7.74, -12.6, 32.42], [-2.89, -1.22, 30.44], [-9.17, -12.6, 30.37], [-7.11, -11.33, 30.44], [-9.16, -10.08, 30.42], [-8.47, -11.31, 28.37], [-6.36, -12.6, 28.5], [-8.48, -8.83, 28.5], [-6.36, -10.03, 28.59], [-5.55, -11.35, 38.29], [-11.9, -12.6, 38.29], [-1.34, -1.2, 38.29], [-7.68, -2.48, 38.28], [-7.0, -3.75, 36.33], [-9.11, -2.48, 36.33], [-7.0, -1.22, 36.33], [-4.89, -12.6, 36.37], [-8.42, -1.22, 34.38], [-6.32, -2.49, 34.38], [-4.22, -11.34, 34.38], [-10.53, -12.6, 34.37], [-5.64, -11.35, 32.39], [-11.95, -12.6, 32.41], [-1.42, -1.21, 32.39], [-7.74, -2.48, 32.44], [-7.07, -3.73, 30.48], [-9.18, -2.48, 30.44], [-7.09, -1.22, 30.45], [-4.94, -12.6, 30.36], [-8.48, -1.23, 28.41], [-6.35, -2.5, 28.53], [-4.27, -11.33, 28.4], [-10.61, -12.6, 28.55], [-1.34, -3.77, 38.29], [-7.68, -5.02, 38.29], [-9.77, -6.25, 38.29], [-7.68, -7.54, 38.28], [-7.0, -8.81, 36.33], [-9.11, -7.54, 36.33], [-7.0, -6.28, 36.33], [-9.1, -5.01, 36.37], [-8.42, -6.28, 34.38], [-6.32, -7.55, 34.38], [-8.43, -3.75, 34.38], [-6.32, -5.01, 34.37], [-1.41, -3.75, 32.4], [-7.74, -5.01, 32.41], [-9.85, -6.27, 32.39], [-7.74, -7.53, 32.43], [-7.09, -8.79, 30.49], [-9.17, -7.52, 30.43], [-7.09, -6.27, 30.43], [-9.16, -5.02, 30.4], [-8.49, -6.29, 28.39], [-6.36, -7.59, 28.51], [-8.46, -3.8, 28.49], [-6.37, -4.97, 28.57], [-5.55, -1.24, 38.29], [-3.47, -2.49, 38.29], [-5.56, -3.72, 38.29], [-3.46, -5.01, 38.28], [-2.79, -6.28, 36.33], [-4.9, -5.01, 36.33], [-2.78, -3.75, 36.33], [-4.89, -2.49, 36.37], [-4.21, -3.75, 34.38], [-2.11, -5.02, 34.38], [-4.22, -1.23, 34.38], [-2.1, -2.48, 34.37], [-5.63, -1.22, 32.38], [-3.52, -2.47, 32.42], [-5.61, -3.76, 32.4], [-3.53, -5.02, 32.43], [-2.87, -6.29, 30.43], [-4.96, -5.05, 30.42], [-2.88, -3.77, 30.49], [-4.95, -2.47, 30.41], [-4.27, -3.73, 28.5], [-2.14, -4.96, 28.52], [-4.26, -1.24, 28.38], [-2.15, -2.52, 28.59], [-5.55, -6.3, 38.29], [-3.47, -7.54, 38.29], [-5.56, -8.78, 38.29], [-3.46, -10.06, 38.28], [-11.22, -11.33, 36.33], [-4.9, -10.06, 36.33], [-11.21, -8.8, 36.33], [-4.89, -7.54, 36.37], [-4.21, -8.8, 34.38], [-10.53, -10.08, 34.38], [-4.22, -6.28, 34.38], [-10.53, -7.54, 34.37], [-5.64, -6.29, 32.39], [-3.53, -7.54, 32.41], [-5.62, -8.81, 32.4], [-3.53, -10.08, 32.44], [-11.3, -11.34, 30.44], [-4.96, -10.09, 30.44], [-11.29, -8.83, 30.49], [-4.94, -7.53, 30.4], [-4.26, -8.77, 28.5], [-10.57, -10.05, 28.53], [-4.27, -6.27, 28.39], [-10.59, -7.59, 28.57]], "relaxed_positions_A": [[-6.32, -8.42, 6.51], [-8.43, -6.32, 7.79], [-8.42, -8.42, 9.12], [-6.32, -6.32, 9.12], [-6.33, -8.42, 10.47], [-8.43, -6.32, 11.65], [-6.32, -8.43, 13.84], [-8.43, -6.32, 15.01], [-8.43, -8.43, 16.37], [-6.32, -6.32, 16.37], [-6.32, -8.43, 17.73], [-8.43, -6.32, 18.89], [-6.32, -8.43, 21.09], [-8.44, -6.32, 22.22], [-8.44, -8.45, 23.59], [-6.34, -6.34, 23.57], [-6.34, -8.44, 24.96], [-8.45, -6.32, 25.93], [-6.32, -4.21, 6.51], [-8.43, -2.1, 7.79], [-8.42, -4.21, 9.12], [-6.32, -2.11, 9.12], [-6.33, -4.21, 10.47], [-8.43, -2.11, 11.65], [-6.32, -4.21, 13.84], [-8.43, -2.11, 15.01], [-8.43, -4.21, 16.37], [-6.32, -2.11, 16.37], [-6.32, -4.21, 17.73], [-8.43, -2.11, 18.89], [-6.32, -4.21, 21.09], [-8.45, -2.1, 22.25], [-8.46, -4.21, 23.57], [-6.3, -2.11, 23.55], [-6.35, -4.22, 24.88], [-8.38, -2.1, 25.92], [-10.53, -8.42, 6.51], [-4.21, -6.32, 7.79], [-4.21, -8.42, 9.12], [-2.11, -6.32, 9.12], [-10.54, -8.42, 10.47], [-4.21, -6.32, 11.65], [-10.53, -8.43, 13.84], [-4.21, -6.32, 15.01], [-4.21, -8.43, 16.37], [-2.11, -6.32, 16.37], [-10.53, -8.43, 17.73], [-4.21, -6.32, 18.89], [-10.53, -8.43, 21.09], [-4.22, -6.31, 22.22], [-4.25, -8.42, 23.57], [-2.13, -6.3, 23.57], [-10.56, -8.42, 24.87], [-4.25, -6.33, 25.95], [-2.11, -4.21, 6.51], [-4.21, -2.1, 7.79], [-4.21, -4.21, 9.12], [-2.11, -2.11, 9.12], [-2.11, -4.21, 10.47], [-4.21, -2.11, 11.65], [-2.11, -4.21, 13.84], [-4.21, -2.11, 15.01], [-4.21, -4.21, 16.37], [-2.11, -2.11, 16.37], [-2.11, -4.21, 17.73], [-4.21, -2.11, 18.89], [-2.11, -4.21, 21.09], [-4.21, -2.1, 22.21], [-4.22, -4.19, 23.6], [-2.16, -2.09, 23.64], [-2.13, -4.2, 24.98], [-4.36, -2.14, 26.12], [-6.32, -12.64, 6.51], [-8.43, -10.53, 7.79], [-8.42, -12.64, 9.12], [-6.32, -10.53, 9.12], [-6.33, -12.64, 10.47], [-8.43, -10.53, 11.65], [-2.11, 0.0, 13.84], [-8.43, -10.53, 15.01], [-4.21, 0.0, 16.37], [-6.32, -10.53, 16.37], [-2.11, 0.0, 17.73], [-8.43, -10.53, 18.89], [-2.11, 0.0, 21.09], [-8.42, -10.54, 22.21], [-4.21, -0.0, 23.64], [-6.37, -10.55, 23.64], [-2.12, -0.0, 25.06], [-8.57, -10.5, 26.1], [-10.53, -12.64, 6.51], [-4.21, -10.53, 7.79], [-12.64, -12.64, 9.12], [-10.54, -10.53, 9.12], [-10.54, -12.64, 10.47], [-4.21, -10.53, 11.65], [-6.32, 0.0, 13.84], [-4.21, -10.53, 15.01], [0.0, 0.0, 16.37], [-10.53, -10.53, 16.37], [-6.32, 0.0, 17.73], [-4.21, -10.53, 18.89], [-6.32, 0.0, 21.09], [-4.24, -10.54, 22.24], [-0.04, 0.0, 23.57], [-10.52, -10.53, 23.55], [-10.56, -12.64, 24.87], [-4.17, -10.54, 25.92], [-9.75, -8.82, 38.35], [-7.67, -10.07, 38.35], [-9.76, -11.3, 38.35], [-7.66, -12.59, 38.34], [-2.78, -1.22, 36.4], [-9.1, -12.59, 36.39], [-6.98, -11.33, 36.39], [-9.09, -10.07, 36.43], [-8.41, -11.33, 34.44], [-6.31, -12.6, 34.44], [-8.42, -8.81, 34.44], [-6.3, -10.07, 34.43], [-9.81, -8.8, 32.45], [-7.72, -10.07, 32.48], [-9.82, -11.34, 32.42], [-7.72, -12.6, 32.49], [-2.88, -1.22, 30.49], [-9.16, -12.6, 30.41], [-7.11, -11.33, 30.5], [-9.14, -10.07, 30.48], [-8.45, -11.34, 28.42], [-6.32, -12.59, 28.56], [-8.42, -8.84, 28.52], [-6.32, -10.06, 28.67], [-5.54, -11.35, 38.35], [-11.88, -12.6, 38.35], [-1.33, -1.19, 38.35], [-7.66, -2.48, 38.34], [-6.99, -3.75, 36.4], [-9.1, -2.48, 36.39], [-6.98, -1.22, 36.39], [-4.87, -12.6, 36.43], [-8.41, -1.22, 34.44], [-6.31, -2.49, 34.44], [-4.2, -11.33, 34.44], [-10.52, -12.59, 34.43], [-5.62, -11.35, 32.44], [-11.93, -12.59, 32.46], [-1.4, -1.2, 32.44], [-7.73, -2.48, 32.51], [-7.06, -3.72, 30.53], [-9.15, -2.47, 30.49], [-7.08, -1.23, 30.49], [-4.92, -12.6, 30.41], [-8.44, -1.24, 28.42], [-6.32, -2.51, 28.58], [-4.22, -11.31, 28.41], [-10.61, -12.6, 28.63], [-1.33, -3.77, 38.35], [-7.67, -5.01, 38.35], [-9.76, -6.25, 38.35], [-7.66, -7.53, 38.34], [-6.99, -8.8, 36.4], [-9.1, -7.53, 36.39], [-6.98, -6.27, 36.39], [-9.09, -5.01, 36.43], [-8.41, -6.27, 34.44], [-6.31, -7.55, 34.44], [-8.42, -3.75, 34.44], [-6.3, -5.01, 34.43], [-1.4, -3.75, 32.45], [-7.72, -5.01, 32.47], [-9.83, -6.27, 32.42], [-7.73, -7.54, 32.5], [-7.07, -8.79, 30.53], [-9.15, -7.53, 30.45], [-7.1, -6.26, 30.47], [-9.14, -5.02, 30.46], [-8.44, -6.32, 28.39], [-6.31, -7.57, 28.57], [-8.43, -3.79, 28.54], [-6.36, -4.99, 28.64], [-5.54, -1.24, 38.35], [-3.46, -2.49, 38.35], [-5.54, -3.72, 38.35], [-3.45, -5.01, 38.34], [-2.78, -6.28, 36.4], [-4.88, -5.01, 36.39], [-2.77, -3.75, 36.39], [-4.87, -2.48, 36.43], [-4.2, -3.75, 34.44], [-2.09, -5.02, 34.44], [-4.2, -1.22, 34.44], [-2.09, -2.48, 34.43], [-5.61, -1.22, 32.43], [-3.5, -2.48, 32.48], [-5.59, -3.75, 32.44], [-3.51, -5.02, 32.5], [-2.88, -6.29, 30.47], [-4.94, -5.04, 30.44], [-2.87, -3.77, 30.53], [-4.93, -2.48, 30.48], [-4.22, -3.72, 28.51], [-2.1, -4.98, 28.57], [-4.22, -1.23, 28.42], [-2.11, -2.5, 28.67], [-5.54, -6.3, 38.35], [-3.46, -7.54, 38.35], [-5.54, -8.78, 38.35], [-3.45, -10.06, 38.34], [-11.2, -11.33, 36.4], [-4.88, -10.06, 36.39], [-11.19, -8.8, 36.39], [-4.87, -7.54, 36.43], [-4.2, -8.8, 34.44], [-10.52, -10.07, 34.44], [-4.2, -6.28, 34.44], [-10.52, -7.54, 34.43], [-5.62, -6.29, 32.43], [-3.5, -7.53, 32.47], [-5.6, -8.8, 32.44], [-3.51, -10.08, 32.51], [-11.29, -11.33, 30.48], [-4.94, -10.1, 30.49], [-11.28, -8.84, 30.54], [-4.93, -7.54, 30.47], [-4.22, -8.77, 28.55], [-10.54, -10.03, 28.58], [-4.22, -6.24, 28.39], [-10.57, -7.57, 28.64]], "largest_force_eV_per_A": 0.066}, "run_times": ["structure search with the learned potential PET-MAD and D3 (228 atoms): 195 s on 16 vCPUs (Intel Xeon).", "r²SCAN+rVV10 potentials and edges of a bulk crystal in our DFT code (6 atoms): 4 s on 16 vCPUs (AMD EPYC).", "HSE06 band edges of a bulk crystal in our DFT code (6 atoms): 7 s on 16 vCPUs (AMD EPYC).", "r²SCAN+rVV10 relaxation of a slab in our DFT code, 3 runs (108 to 228 atoms): 39 to 1,345 s each on 16 vCPUs (AMD EPYC, Intel Xeon).", "r²SCAN+rVV10 single point of a slab in our DFT code (228 atoms): 421 s on 60 vCPUs (AMD EPYC).", "r²SCAN+rVV10 single point of a slab in our DFT code, 2 runs (108 to 120 atoms): 160 to 296 s each on 16 vCPUs (Intel Xeon)."]}